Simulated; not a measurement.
{"formula": "Fr3PdF7", "space_group": "P4/mbm", "property": "relaxed structure and formation energy", "method": {"name": "r²SCAN", "program": "dft", "known_error": "On oxides and halides in our tests, it missed measured formation enthalpies by 0.07 eV per atom and volumes by 1% on average."}, "notes": ["A learned potential took the relaxation's first steps, and DFT finished it. No distortion of lower symmetry was looked for, except any that an order of spins or orbitals brings, so the crystal may be unstable against one.", "The values with spin–orbit coupling rest on a further run, with no atom moved. All the others leave it out.", "The hull is built from a list of measured and predicted phases of these elements, in the same method. Most of those were relaxed by a learned potential and then loosely by DFT, which in a few left the potential's cell as it was.", "A label such as Fr1 counts that element's sites, in the structure's order.", "Our list of phases has no other structure of this formula, so none was compared.", "Nearly all the compounds of Fr from which the hull is built are copies of like elements' compounds, so a missing competing phase is likelier than usual.", "Francium has no stable isotope, so this crystal is radioactive.", "In our tests on compounds of Rh, Ir, Pd, Pt or Au with oxygen or a halogen, the gap in r²SCAN was typically 30 to 50% narrower than HSE06's, which may itself be too wide."], "structure": {"cell": {"a": 8.568, "c": 6.445}, "sites": [["Fr", "2a", 0, 0, 0], ["Fr", "4h", 0.1911, 0.6911, 0.5], ["Pd", "2d", 0, 0.5, 0], ["F", "2b", 0, 0, 0.5], ["F", "4g", 0.1583, 0.6583, 0], ["F", "8k", 0.3888, 0.8888, 0.2121]], "relaxed_in": "r²SCAN", "before_relaxation": {"source": "a guess, made by putting other elements into another crystal's structure, with its cell estimated from like compounds, by learned potentials and a fit to DFT's volumes", "space_group": "P4/mbm", "cell": {"a": 8.596, "c": 6.405}, "sites": [["Fr", "2a", 0, 0, 0], ["Fr", "4h", 0.1889, 0.6889, 0.5], ["Pd", "2d", 0, 0.5, 0], ["F", "2b", 0, 0, 0.5], ["F", "4g", 0.1611, 0.6611, 0], ["F", "8k", 0.3868, 0.8868, 0.218]]}}, "values": {"formation_energy_eV_per_atom": -2.404, "energy_above_hull_meV_per_atom": 0, "band_gap_eV": 1.97, "gap_is_direct": true, "least_direct_gap_eV": 1.97, "density_g_per_cm3": 6.38, "volume_Å3_per_atom": 21.51, "magnetic_order": "none", "formation_energy_with_spin_orbit_eV_per_atom": -2.407, "band_gap_with_spin_orbit_eV": 1.91, "least_direct_gap_with_spin_orbit_eV": 1.93, "dimensions_of_bonding": 3, "is_polar": false, "nearest_neighbours_Å": {"Pd–F": 1.92, "Fr–F": 3.03}, "neighbours": {"Fr1": "14 F (2 at 3.22, 4 at 3.23 and 8 at 3.72 Å)", "Fr2": "10 F at 3.03 to 3.26 Å", "Pd": "6 F at 1.92 Å [PdF₆ octahedron]", "F1": "6 Fr (4 at 3.11 and 2 at 3.22 Å)", "F2": "1 Pd at 1.92 Å and 4 Fr (2 at 3.23 and 2 at 3.25 Å)", "F3": "1 Pd at 1.92 Å and 5 Fr (1 at 3.03, 2 at 3.26 and 2 at 3.72 Å)"}, "shortest_distances_of_other_pairs_Å": {"Fr–Pd": 3.97}, "lowest_mixture_of_other_formulas": [{"formula": "Fr2PdF6", "space_group": "Fm-3m", "share_of_atoms": 0.818, "formation_energy_eV_per_atom": -2.32, "structure_is_by_analogy": true}, {"formula": "FrF", "space_group": "Fm-3m", "share_of_atoms": 0.182, "formation_energy_eV_per_atom": -2.761, "structure_is_by_analogy": true}], "energy_above_that_mixture_meV_per_atom": -4}, "notes_on_the_results": {"notes": ["The formation energy is relative to bcc Fr (a calculated form, as the solid has never been made), fcc Pd (ferromagnetic in r²SCAN, unlike the real metal; the moments lower that metal by about 10 meV per Pd atom) and F₂ molecules.", "The relaxed crystal is itself among the listed phases, one built by analogy with a form of Cs₃NiF₇.", "No moments survive from a start with parallel spins.", "The band gap is direct, at Z. The valence bands are as high at Γ, to within 0.01 eV."]}, "run_times": {"relaxation_and_ground_state": ["The learned potential PET-MAD, first guess at the structure, which DFT may not use (22 atoms): 13 s on 4 vCPUs (AMD EPYC).", "r²SCAN single point, 3 runs (22 atoms): from 24 s (3×3×3 k-mesh) to 71 s (24 k-points, spin-polarised) on 4 vCPUs (Intel Xeon), summing to 2.5 min.", "r²SCAN relaxation (22 atoms, 24 k-points, 7 steps): 2.9 min on 4 vCPUs (Intel Xeon).", "r²SCAN single point with band energies, 2 runs (22 atoms, 24 k-points): 16 s (bands at 19 k-points) and 24 s (bands at 58 k-points) on 16 vCPUs (Intel Xeon).", "r²SCAN+SOC single point with band energies (22 atoms, 3×3×3 k-mesh, bands at 10 k-points): 2.3 min on 16 vCPUs (Intel Xeon).", "Together these used 69 vCPU-minutes."]}}